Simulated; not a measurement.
{"property": "how strain changes a point defect's energies", "host": "rutile GeO2", "formula": "GeO2", "defect": "As on a site of Ge paired with N on a site of O", "symbol": "As_Ge–N_O", "method": "Plane-wave PAW DFT, in a supercell of 144 sites with one k-point away from Γ, Gaussian smearing of 0.01 eV and no symmetry, at 0 K and without vibrations, dispersion or spin–orbit coupling. Each charge starts from its own lowest site, structure and spin, which a search of many sites, rebonded shapes and random moves had found in r²SCAN and HSE06, without strain and with an older build. HSE06 relaxed the atoms to 0.005 eV/Å without strain, and to 0.01 at each strain of the series. DD-r²SCAN and r²SCAN each moved the atoms again, without strain. Each method has its own lattice and elastic constants, and its cutoff's middle is 510 eV in HSE06, 570 eV in DD-r²SCAN and 570 eV in r²SCAN. DD-r²SCAN is a dielectric-dependent global hybrid on r²SCAN, whose 24.9% of exact exchange is the inverse of r²SCAN's optical permittivity. G₀W₀ gives only the slope of the host's gap, on r²SCAN's orbitals and lattice and among 4×4×4 k-points, and warned that its gap or screening isn't converged. Each relaxed cell was searched for lower electronic states, with an open shell's net spin held. A strained one starts from the unstrained structure and magnetic order, so another form may come lower under strain. Dipoles come from the stress less the perfect supercell's, averaged over the defect's own symmetry. Charged formation energies have Kumagai and Oba's correction, with r²SCAN's static permittivity and its slope in the strain. Their dipoles take the band edge's own slope, in place of the program's estimated offset.", "known_error": "Against measurements, and as a share of their mean size, HSE06 missed the volumes of 12 dopants in Si, Ge, GaAs and diamond by 20% on average, the pressure shifts of 16 levels in Si, Ge, GaAs and InP by 19%, and the traceless dipoles of 6 defects in Si and diamond by 26%, with every clear sign right. Most of those levels' shifts are largely the band's own. No other host was checked, and so no oxide or nitride.", "definitions": "Strain and stress are positive in tension. The conventional cell's a lies along x and its b in the plane of x and y, and tensors are listed as xx, yy, zz, yz, xz and xy. The elastic dipole is minus the formation energy's slope in the strain, with the atoms' chemical potentials fixed. The relaxation volume is that energy's slope in the pressure, where 1 Å³ is 6.24 meV/GPa. It's the crystal's change of volume at a fixed number of sites. An atom's listed neighbours are only its nearest, and may leave out bonds that are over about a tenth longer. A charged defect's values depend on where its electrons go, and have the Fermi level tied to the valence band's top unless they name the conduction band. Where a strain splits either edge, dipoles and slopes take its mean, while the series takes the highest valence state and the lowest conduction one. Under biaxial strain the crystal is a film on the named plane with a free face, and under uniaxial stress a bar along the named direction with free sides, both by linear elasticity. The values hold only for the printed form and its copies under the host's symmetry. Any form on an unlike site or along an unlike bond wasn't strained, though it can lie close in energy and have slopes of the other sign.", "notes": ["By the search it can also take the charge +4 and +6, at which it wasn't strained.", "All the methods share a supercell and k-point that needn't have the host's symmetry. Where an unpaired electron has nearly equal orbitals to choose from, that can pick one or turn the dipole."], "host_crystal": {"space_group": "P4_2/mnm", "a_b_c_Å": {"HSE06": [4.408, 4.408, 2.861], "DD-r²SCAN": [4.369, 4.369, 2.844], "r²SCAN": [4.412, 4.412, 2.87]}, "volume_per_atom_Å3": {"HSE06": 9.27, "DD-r²SCAN": 9.05, "r²SCAN": 9.31}, "bulk_modulus_GPa": {"HSE06": 244, "DD-r²SCAN": 274, "r²SCAN": 241}, "elastic_constants_in_HSE06_GPa": {"C11": 330, "C12": 179, "C13": 183, "C33": 603, "C44": 158, "C66": 261}, "band_gap_eV": {"HSE06": 3.85, "DD-r²SCAN": 5.43, "r²SCAN": 2.5}, "gap_under_pressure_meV_per_GPa": {"HSE06": 52.8, "DD-r²SCAN": 52.1, "r²SCAN": 51.4, "G₀W₀": 64.3}, "dipole_to_add_per_unit_charge_for_the_conduction_band_in_HSE06_eV": [11.6, 11.6, 20.1, 0.0, 0.0, 0.0]}, "states": [{"charge": 1, "net_spin_μB": 1, "structure_in_HSE06": {"point_group_within_0.04_Å": "m", "in_words": "One As has 5 O at 1.81 to 1.86 Å and 1 N at 1.88 Å, and lies on a site of Ge, which in the perfect crystal has 6 neighbours at a mean 1.89 Å. One N has 1 As at 1.88 Å and 2 Ge at 1.93 to 1.97 Å, and lies on a site of O, which in the perfect crystal has 3 neighbours at a mean 1.88 Å. The largest moments, in μB, are 0.78 on N.", "nearest_atoms_Å": ["N 0.44 -0.44 0.71", "As -0.43 0.43 -0.71", "O -1.26 1.26 -2.08", "O 0.41 -0.41 -2.10", "O -1.28 1.28 0.69", "O -1.73 -0.90 -0.69", "O 0.90 1.73 -0.69", "Ge -0.43 0.43 2.20", "Ge 1.83 -1.83 0.73"]}, "Bader_charges_and_volumes_in_HSE06": "As +2.91 e and 5.9 Å³; N -1.09 e and 11.2 Å³; the perfect host's Ge +2.64 e and 5.9 Å³; the perfect host's O -1.32 e and 11.0 Å³", "elastic_dipole_eV": {"HSE06": [1.7, 1.7, 1.7, -0.1, 0.1, -3.7], "DD-r²SCAN": [1.7, 1.7, 2.0, -0.1, 0.1, -4.0], "r²SCAN": [1.8, 1.8, 2.1, 0.0, 0.0, -3.3]}, "relaxation_volume_Å3": {"HSE06": 1.1, "DD-r²SCAN": 1.0, "r²SCAN": 1.2}, "relaxation_volume_with_the_Fermi_level_at_the_conduction_band_Å3": {"HSE06": 9.6, "DD-r²SCAN": 9.4, "r²SCAN": 9.5}, "slopes_of_the_formation_energy": {"meV_per_%_of_biaxial_strain": {"(0 0 1)": {"HSE06": -23, "DD-r²SCAN": -22, "r²SCAN": -24}}, "meV_per_%_of_strain_under_uniaxial_stress": {"[1 0 0]": {"HSE06": -6, "DD-r²SCAN": -6, "r²SCAN": -6}}}}, {"charge": 0, "net_spin_μB": 0, "structure_in_HSE06": {"point_group_within_0.1_Å": "m", "in_words": "One As has 1 N at 1.78 Å and 5 O at 1.85 to 1.90 Å, and lies on a site of Ge, which in the perfect crystal has 6 neighbours at a mean 1.89 Å. One N has 1 As at 1.78 Å and 2 Ge at 1.84 to 1.86 Å, and lies on a site of O, which in the perfect crystal has 3 neighbours at a mean 1.89 Å.", "nearest_atoms_Å": ["As -0.41 0.41 0.68", "N 0.40 -0.40 -0.68", "Ge -0.40 0.40 -2.12", "O 0.41 -0.41 2.12", "Ge 1.72 -1.72 -0.70", "O -1.31 1.31 -0.66", "O -1.26 1.26 2.09", "O -1.80 -0.88 0.74", "O 0.88 1.80 0.74"]}, "Bader_charges_and_volumes_in_HSE06": "As +2.88 e and 6.0 Å³; N -1.59 e and 11.7 Å³", "elastic_dipole_eV": {"HSE06": [1.1, 1.1, 0.1, 0.0, 0.0, -0.6], "DD-r²SCAN": [1.1, 1.1, 0.2, 0.0, 0.0, -0.6], "r²SCAN": [1.5, 1.5, 0.6, 0.0, 0.0, -0.5]}, "relaxation_volume_Å3": {"HSE06": 0.6, "DD-r²SCAN": 0.6, "r²SCAN": 0.9}, "slopes_of_the_formation_energy": {"meV_per_%_of_biaxial_strain": {"(0 0 1)": {"HSE06": -22, "DD-r²SCAN": -21, "r²SCAN": -26}}, "meV_per_%_of_strain_under_uniaxial_stress": {"[1 0 0]": {"HSE06": -6, "DD-r²SCAN": -6, "r²SCAN": -7}}}}], "levels": [{"transition": "(+1/0)", "above_the_valence_band_eV": {"HSE06": 1.54, "DD-r²SCAN": 2.28, "r²SCAN": 0.72}, "growth_of_its_distance_from_the_valence_band_meV_per_GPa": {"HSE06": -3, "DD-r²SCAN": -3, "r²SCAN": -2}, "growth_of_its_distance_from_the_conduction_band_meV_per_GPa": {"HSE06": 56, "DD-r²SCAN": 55, "r²SCAN": 54}}], "agreement_of_the_methods": "Each of the defect's volumes and slopes has 3 methods. Of the 6 that aren't close to zero, they agree on every sign, and their range is a median 13% of the largest size.", "series_in_HSE06": {"hydrostatic_pressure": {"volume_change_%": [-1.5, 0.0, 1.5], "pressure_GPa": [3.84, 0.0, -3.49], "band_gap_eV": [4.052, 3.854, 3.665], "charge_+1": {"change_in_formation_energy_meV": [25, 0, -27], "the_same_at_the_conduction_band_meV": [224, 0, -215], "mean_distance_from_As_to_its_5_nearest_O_Å": [1.832, 1.84, 1.848], "mean_distance_from_N_to_its_1_nearest_As_Å": [1.871, 1.878, 1.885]}, "charge_0": {"change_in_formation_energy_meV": [14, 0, -16], "mean_distance_from_As_to_its_1_nearest_N_Å": [1.772, 1.778, 1.783], "mean_distance_from_N_to_its_1_nearest_As_Å": [1.772, 1.778, 1.783]}, "(+1/0)_above_the_valence_band_eV": [1.529, 1.54, 1.551]}, "biaxial_strain_on_(0 0 1)": {"strain_%": [-2.0, -1.0, 0.0, 1.0, 2.0], "stress_GPa": [-8.97, -4.23, 0.0, 3.73, 6.98], "volume_change_per_unit_strain": 1.39, "band_gap_eV": [4.126, 3.977, 3.854, 3.756, 3.685], "rise_of_the_valence_top_beyond_its_mean_slope_meV": [-15, -4, 0, -4, -15], "charge_+1": {"change_in_formation_energy_meV": [34, 20, 0, -27, -60], "the_same_at_the_conduction_band_meV": [306, 144, 0, -124, -229], "mean_distance_from_As_to_its_5_nearest_O_Å": [1.826, 1.833, 1.84, 1.847, 1.854], "mean_distance_from_N_to_its_1_nearest_As_Å": [1.874, 1.876, 1.878, 1.88, 1.881]}, "charge_0": {"change_in_formation_energy_meV": [34, 19, 0, -26, -60], "mean_distance_from_As_to_its_1_nearest_N_Å": [1.775, 1.777, 1.778, 1.778, 1.778], "mean_distance_from_N_to_its_1_nearest_As_Å": [1.775, 1.777, 1.778, 1.778, 1.778]}, "(+1/0)_above_the_valence_band_eV": [1.54, 1.539, 1.54, 1.541, 1.541]}, "uniaxial_stress_along_[1 0 0]": {"strain_%": [-1.0, 0.0, 1.0], "stress_GPa": [-2.19, 0.0, 2.19], "volume_change_per_unit_strain": 0.38, "band_gap_eV": [3.891, 3.854, 3.829], "rise_of_the_valence_top_beyond_its_mean_slope_meV": [-7, 0, -6], "charge_+1": {"change_in_formation_energy_meV": [-1, 0, -13], "the_same_at_the_conduction_band_meV": [36, 0, -38], "mean_distance_from_As_to_its_5_nearest_O_Å": [1.838, 1.84, 1.842], "mean_distance_from_N_to_its_1_nearest_As_Å": [1.878, 1.878, 1.879]}, "charge_0": {"change_in_formation_energy_meV": [6, 0, -6], "mean_distance_from_As_to_its_1_nearest_N_Å": [1.778, 1.778, 1.778], "mean_distance_from_N_to_its_1_nearest_As_Å": [1.778, 1.778, 1.778]}, "(+1/0)_above_the_valence_band_eV": [1.547, 1.54, 1.547]}}, "run_times": ["HSE06 relaxation and search for lower states of the perfect supercell, in the DFT code (144 atoms): 21 s on one H200.", "HSE06 relaxation and search for lower states, in the DFT code, 2 runs (144 atoms): 27 s each on one H100.", "HSE06 relaxations and searches for lower states under strain of the perfect supercell, in the DFT code, 2 runs (144 atoms): 35 to 42 s each on one H200.", "HSE06 relaxations and searches for lower states under strain of the perfect supercell, in the DFT code (144 atoms): 75 s on one H100.", "HSE06 relaxations and searches for lower states under strain, in the DFT code, 2 runs (144 atoms): 147 to 156 s each on one H100.", "DD-r²SCAN relaxation and search for lower states of the perfect supercell, in the DFT code (144 atoms): 28 s on one H200.", "DD-r²SCAN relaxation and search for lower states, in the DFT code, 2 runs (144 atoms): 35 to 36 s each on one H100.", "r²SCAN relaxation and search for lower states of the perfect supercell, in the DFT code (144 atoms): 155 s on 8 vCPUs (Intel Xeon).", "r²SCAN relaxation and search for lower states, in the DFT code, 2 runs (144 atoms): 297 to 453 s each on 8 vCPUs (Intel Xeon)."]}